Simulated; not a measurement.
{"title": "Ordered monolayers of R–COOH (R = dodecyl) on bare Nb(110)", "method": "Plane-wave PAW DFT in VASP 6.6.1, at 0 K with no vibrations. rev-vdW-DF2 relaxed the structures, and r²SCAN+rVV10, optB88-vdW and BEEF-vdW are single points on those. The three vdW-DFs use VASP's recommended PAW datasets at 500 eV, and r²SCAN+rVV10 harder ones at 600 eV. The single points have real-space projectors, a dipole correction and on a metal a finer mesh of k-points than the relaxations. Smearing is Gaussian, of 0.15 eV on a metal and otherwise 0.03, and energies are extrapolated to none. At each density, rigid molecules with extended chains were packed from random starts, the learned potential PET-MAD-S with D3 relaxed and varied the best of those, and DFT relaxed the lowest few. The free molecule is the lowest of up to four conformers, with its chain extended. A second search on the potential began from the lowest arrangements of the heads and their protons that it had found with ethyl tails.", "known_errors": "This kind of calculation missed our marks against measured monolayers, each of which was compared at its measured density, or else at the one with the lowest energy per molecule. For 33 layers the change of work function was off by 0.5 to 0.6 eV (69 to 87%, by the functional), mostly too negative, which is about as poor as guessing one value. Only 8 of those were measured from a clean face, and there rev-vdW-DF2 was off by 0.4 eV (56%). The tilts of 22 were off by 23° (109%), mostly too large. The thicknesses of 13 were off by 18%, and the densities of 18 by 19%, both mostly too small. The energies are unchecked. A second, harder search of 55 random layers found a packing over 0.1 eV lower for 3 of them, by up to 0.3 eV (16%). It moved their changes of work function, which depend strongly on the packing, by about 0.14 eV (12%) on average, and by up to 1.6 eV. Finer k-points moved 16 layers' energies by at most 0.02 eV (0.3% on average). The layer is a perfect crystal with at most three molecules in its cell, on a flat face. So small a cell can space the heads unevenly, which overstates a layer's crowding. A real layer has disordered chains, domains and pinholes, and may rebuild the face, as thiolates do on Cu, Ag and Au by binding adatoms. The search started from the stated form of the head, with acidic protons free to move, so another form may be lower. No barrier to forming the layer, or to its falling apart, was calculated. The energies leave out the entropy that a gas loses on binding, and any solvent, so they don't by themselves say which density forms. ", "face": {"name": "bare Nb(110)", "made": "The slab was cut from the bulk crystal, with 4 atomic layers. The lowest 2 are held at the bulk's places. It keeps the lattice constants of r²SCAN+rVV10, and was relaxed again in each layer's own cell."}, "molecule": {"formula": "C₁₃H₂₆O₂", "smiles": "OC(=O)CCCCCCCCCCCC", "R": "dodecyl"}, "equation": "R–COOH → RCOO* + ½ H₂", "notation": "* marks what is on the face, and a negative energy is downhill from the clean face and the gas. A tilt is from the face's normal, and the thickness runs from the clean face's highest atom to each molecule's highest, both other than H, and is averaged over the cell's molecules. The change of work function is that of the vacuum level over the face, against that under the slab.", "layers": [{"molecules_per_nm²": 5.21, "area_per_molecule_Å²": 19.2, "molecules_in_the_cell": 2, "k_points": "5×9", "energy_of_the_equation_per_molecule_eV": {"rev-vdW-DF2": -3.86, "r²SCAN+rVV10": -4.16, "optB88-vdW": -4.31, "BEEF-vdW": -2.95}, "energy_per_area_in_rev-vdW-DF2_eV_per_nm²": -20.1, "change_of_work_function_eV": {"rev-vdW-DF2": -1.15, "r²SCAN+rVV10": -1.27, "optB88-vdW": -1.07, "BEEF-vdW": -0.99}, "work_function_of_the_clean_slab_eV": {"rev-vdW-DF2": 4.68, "r²SCAN+rVV10": 4.68, "optB88-vdW": 4.7, "BEEF-vdW": 4.68}, "tilt_of_each_tail_degrees": [31, 29], "thickness_Å": 15.5, "gauche_bonds_within_the_cell's_tails": 0, "each_molecule's_bonds_to_the_face_Å": ["O–Nb 2.13, O–Nb 2.16, O–Nb 2.18, O–Nb 2.29, C–Nb 2.33, O–Nb 2.38, C–Nb 2.43, C–Nb 2.81", "O–Nb 2.12, O–Nb 2.18, O–Nb 2.20, O–Nb 2.21, O–Nb 2.25, C–Nb 2.36, C–Nb 2.40, C–Nb 2.66"], "packings_relaxed_with_the_potential": 236, "DFT's_other_packings_above_it_eV_per_molecule": [0.0, 0.09, 0.17], "notes_on_the_results": {"doubts": ["A carboxylate has bent over, and binds through its carbon too, with two single C–O bonds. Its dipole is unlike the upright form's."]}}, {"molecules_per_nm²": 4.34, "area_per_molecule_Å²": 23.0, "molecules_in_the_cell": 1, "k_points": "8×10", "energy_of_the_equation_per_molecule_eV": {"rev-vdW-DF2": -4.08, "r²SCAN+rVV10": -4.36, "optB88-vdW": -4.5, "BEEF-vdW": -3.42}, "energy_per_area_in_rev-vdW-DF2_eV_per_nm²": -17.7, "change_of_work_function_eV": {"rev-vdW-DF2": -1.23, "r²SCAN+rVV10": -1.36, "optB88-vdW": -1.16, "BEEF-vdW": -1.08}, "work_function_of_the_clean_slab_eV": {"rev-vdW-DF2": 4.68, "r²SCAN+rVV10": 4.67, "optB88-vdW": 4.71, "BEEF-vdW": 4.68}, "tilt_of_each_tail_degrees": [38], "thickness_Å": 14.0, "gauche_bonds_within_the_cell's_tails": 0, "each_molecule's_bonds_to_the_face_Å": ["O–Nb 2.13, O–Nb 2.16, O–Nb 2.20, O–Nb 2.24, O–Nb 2.32, C–Nb 2.38, C–Nb 2.43, C–Nb 2.70, O–Nb 2.79"], "packings_relaxed_with_the_potential": 229, "DFT's_other_packings_above_it_eV_per_molecule": [0.12, 0.34], "notes_on_the_results": {"doubts": ["A carboxylate has bent over, and binds through its carbon too, with two single C–O bonds. Its dipole is unlike the upright form's."]}}, {"molecules_per_nm²": 3.72, "area_per_molecule_Å²": 26.9, "molecules_in_the_cell": 2, "k_points": "4×8", "energy_of_the_equation_per_molecule_eV": {"rev-vdW-DF2": -4.2, "r²SCAN+rVV10": -4.51, "optB88-vdW": -4.63, "BEEF-vdW": -3.45}, "energy_per_area_in_rev-vdW-DF2_eV_per_nm²": -15.6, "change_of_work_function_eV": {"rev-vdW-DF2": -1.02, "r²SCAN+rVV10": -1.17, "optB88-vdW": -0.97, "BEEF-vdW": -0.9}, "work_function_of_the_clean_slab_eV": {"rev-vdW-DF2": 4.68, "r²SCAN+rVV10": 4.66, "optB88-vdW": 4.7, "BEEF-vdW": 4.67}, "tilt_of_each_tail_degrees": [49, 51], "thickness_Å": 11.9, "gauche_bonds_within_the_cell's_tails": 0, "each_molecule's_bonds_to_the_face_Å": ["O–Nb 2.14, O–Nb 2.15, O–Nb 2.19, O–Nb 2.24, C–Nb 2.37, O–Nb 2.40, C–Nb 2.44, C–Nb 2.75", "O–Nb 2.11, O–Nb 2.21, O–Nb 2.23, O–Nb 2.24, O–Nb 2.28, C–Nb 2.35, C–Nb 2.39, C–Nb 2.71"], "packings_relaxed_with_the_potential": 237, "DFT's_other_packings_above_it_eV_per_molecule": [0.01, 0.16], "notes_on_the_results": {"doubts": ["A carboxylate has bent over, and binds through its carbon too, with two single C–O bonds. Its dipole is unlike the upright form's."]}}], "between_the_densities": {"molecules_per_nm²_with_the_lowest_energy_per_molecule": {"rev-vdW-DF2": 3.72, "r²SCAN+rVV10": 3.72, "optB88-vdW": 3.72, "BEEF-vdW": 3.72}, "one_density_is_within_0.05_eV_of_the_lowest_in_every_method": true, "energy_of_each_added_molecule_eV": {"from 3.72 to 4.34 per nm²": {"rev-vdW-DF2": -3.3, "r²SCAN+rVV10": -3.5, "optB88-vdW": -3.7, "BEEF-vdW": -3.2}, "from 4.34 to 5.21 per nm²": {"rev-vdW-DF2": -2.8, "r²SCAN+rVV10": -3.2, "optB88-vdW": -3.3, "BEEF-vdW": -0.6}}, "note": "An added molecule's energy is a small difference between two layers, which magnifies their errors several times."}, "structure_of_one_layer": {"molecules_per_nm²": 4.34, "cell_Å": [[0.951, 5.379, 0.0], [-3.804, 2.69, 0.0], [0.0, 0.0, 42.0]], "atoms_Å": ["Nb -2.85 4.03 1.00 held", "Nb -1.90 5.38 3.33 held", "Nb -1.89 1.36 5.66", "Nb -0.84 2.75 8.03", "Nb 0.00 4.03 1.00 held", "Nb 0.00 0.00 3.33 held", "Nb -2.84 4.06 5.64", "Nb -1.85 5.39 7.97", "Nb -1.90 1.34 1.00 held", "Nb -0.95 2.69 3.33 held", "Nb 0.02 4.04 5.66", "Nb 0.07 0.07 7.91", "O 1.87 4.21 9.46", "C 0.65 3.54 9.78", "O -0.42 4.42 9.40", "C 0.65 3.12 11.23", "C -0.52 2.24 11.70", "C -0.30 1.80 13.15", "C -1.42 0.95 13.73", "C -1.15 0.50 15.17", "C -2.26 -0.35 15.77", "C -1.97 -0.79 17.21", "C -3.09 -1.64 17.82", "C -2.79 -2.08 19.26", "C -3.90 -2.93 19.88", "C -3.61 -3.37 21.31", "C -4.72 -4.23 21.92", "H 1.60 2.57 11.38", "H 0.71 4.04 11.85", "H -1.47 2.79 11.60", "H -0.61 1.36 11.04", "H -0.16 2.69 13.78", "H 0.65 1.24 13.21", "H -1.58 0.05 13.09", "H -2.38 1.51 13.69", "H -0.20 -0.07 15.20", "H -0.98 1.39 15.80", "H -2.44 -1.24 15.14", "H -3.21 0.22 15.75", "H -1.80 0.10 17.84", "H -1.03 -1.36 17.23", "H -4.04 -1.07 17.80", "H -3.26 -2.54 17.19", "H -2.62 -1.19 19.89", "H -1.84 -2.65 19.28", "H -4.86 -2.37 19.85", "H -4.07 -3.83 19.25", "H -2.66 -3.93 21.33", "H -3.44 -2.48 21.94", "H -4.48 -4.55 22.94", "H -4.90 -5.13 21.31", "H -5.67 -3.67 21.96"]}, "run_times": ["rev-vdW-DF2 relaxation of a molecule in VASP, with the learned potential PET-MAD-S choosing the steps, 2 runs (41 atoms): 335 to 336 s each on 32 vCPUs (AMD EPYC).", "single points of a molecule in VASP, in rev-vdW-DF2, optB88-vdW, BEEF-vdW (41 atoms): 373 s on 32 vCPUs (AMD EPYC).", "single points of a molecule in VASP, in r²SCAN+rVV10 (41 atoms): 443 s on 32 vCPUs (AMD EPYC).", "rev-vdW-DF2 relaxation of a molecule in VASP, with the learned potential PET-MAD-S choosing the steps (2 atoms): 160 s on 8 vCPUs (AMD EPYC).", "single points of a molecule in VASP, in rev-vdW-DF2, optB88-vdW, BEEF-vdW (2 atoms): 206 s on 8 vCPUs (AMD EPYC).", "single points of a molecule in VASP, in r²SCAN+rVV10 (2 atoms): 183 s on 8 vCPUs (AMD EPYC).", "search over packings with the learned potential PET-MAD-S and D3, 12 runs (40 to 108 atoms): 236 to 727 s each on 32 vCPUs (AMD EPYC, Intel Xeon).", "rev-vdW-DF2 relaxation in VASP, with the learned potential PET-MAD-S choosing the steps, 10 runs (52 to 108 atoms): 892 to 5,223 s each on 32 vCPUs (AMD EPYC, Intel Xeon).", "rev-vdW-DF2 relaxation in VASP, with the learned potential PET-MAD-S choosing the steps, 6 runs (12 to 28 atoms): 921 to 2,312 s each on 16 vCPUs (AMD EPYC, Intel Xeon).", "single points in VASP, in rev-vdW-DF2, optB88-vdW, BEEF-vdW, 3 runs (52 to 108 atoms): 1,818 to 4,119 s each on 32 vCPUs (AMD EPYC).", "single points in VASP, in r²SCAN+rVV10, 6 runs (12 to 108 atoms): 1,385 to 6,469 s each on 32 vCPUs (AMD EPYC, Intel Xeon).", "single points in VASP, in rev-vdW-DF2, with spin, 3 runs (52 to 108 atoms): 902 to 3,263 s each on 32 vCPUs (AMD EPYC, Intel Xeon).", "single points in VASP, in rev-vdW-DF2, optB88-vdW, BEEF-vdW, 3 runs (12 to 28 atoms): 2,096 to 3,859 s each on 16 vCPUs (AMD EPYC, Intel Xeon).", "search over packings with the learned potential PET-MAD-S and D3, 6 runs (22 to 52 atoms): 132 to 576 s each on 16 vCPUs (AMD EPYC, Intel Xeon)."]}